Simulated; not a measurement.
{"series": "Reactions with CH3OH in the gas: protolysis, by its H–CH3O, at a precursor's CH2CHCH2", "what_changes": "the precursor, which may be a fragment of one or the product of its earlier exchanges, and may never have been made", "about": "These values are gathered from the members' own records, and the series may have further members that aren't given here. A pair of members is compared in the methods that have both. The methods disagree on it if two put it in opposite orders, each by more than any stated margin, and it's otherwise too close to tell if one is within that margin. Signs are counted likewise. A percentage is null where the mean size is within the margin. Agreement between methods doesn't show that they're right.", "quantities": [{"quantity": "the reaction's enthalpy at 298 K, in kJ/mol", "methods_and_checks": ["Single points in def2-TZVPD in PySCF, on ωB97X-D3(BJ) structures (or in a few cases ωB97X-V's) that the learned potential OrbMol-v2 proposed, with harmonic thermal terms. Each is one reaction of free molecules in the gas, which was listed by rule, and the pair may react faster in another way. Against measurements on small molecules, ωB97M-V missed three of our five marks. Its reaction enthalpies are off by 7 kJ/mol on average (8%) in 27 cases with no transition metal, which passed, and by 20 (24%) in 14 with one, which missed. Its 16 rates of abstraction are off threefold on average, which passed. Its 12 other rates are off twentyfold, and their changes between like cases by 106%, which missed. The worst are its only two of transition metals: Ti(NMe2)4 with NH3 is ten million times too slow, for no known reason, and Fe(CO)4 with H2, which changes spin, 20,000 times too fast. Its 20 activation energies are off by 7 kJ/mol (42%), which missed. In that order CCSD(T), which lacks that Ti case, is off by 6%, 16%, elevenfold, eightfold and 21%. Four more cases have no calculated rate. Nearly all the rates are of silanes and germanes, and none is of Mo, W, Ru, Rh or Ir, nor of an exchange between centres, a silylation, an addition to an oxo or a transfer of O."], "members": [{"member": "Co(CH2CHCH2)(CO)3 + CH3OH → Co(CH3O)(CO)3 + CH3CHCH2 (Co(CH3O)(CO)3 as a triplet)", "note": "Its own record has doubts.", "ωB97M-V": 24.8, "PW6B95-D3(BJ)": 25.8, "PBE0-D3(BJ)": 38.0, "r²SCAN-D4": 73.7}, {"member": "Ir(CH2CHCH2)(CO)3 + CH3OH → Ir(CH3O)(CO)3 + CH3CHCH2", "ωB97M-V": 35.4, "PW6B95-D3(BJ)": 26.5, "PBE0-D3(BJ)": 41.9, "r²SCAN-D4": 27.8}, {"member": "Mo(CH2CHCH2)4 + CH3OH → Mo(CH2CHCH2)3(CH3O) + CH3CHCH2", "ωB97M-V": -15.8, "PW6B95-D3(BJ)": -7.6, "PBE0-D3(BJ)": -11.6, "r²SCAN-D4": -31.6}, {"member": "Mo(CH2CHCH2)Cp(CO)2 + CH3OH → Mo(CH3O)Cp(CO)2 + CH3CHCH2 (Cp is cyclopentadienyl, C5H5)", "note": "Its own record has doubts.", "ωB97M-V": 49.5, "PW6B95-D3(BJ)": 51.3, "PBE0-D3(BJ)": 59.6, "r²SCAN-D4": 37.6}, {"member": "Ni(CH2CHCH2)2 + CH3OH → Ni(CH2CHCH2)(CH3O) + CH3CHCH2", "note": "Its own record has doubts.", "ωB97M-V": 65.9, "PW6B95-D3(BJ)": 64.3, "PBE0-D3(BJ)": 68.8, "r²SCAN-D4": 65.5}, {"member": "Ni(CH2CHCH2)Cp + CH3OH → Ni(CH3O)Cp + CH3CHCH2 (Cp is cyclopentadienyl, C5H5) (Ni(CH3O)Cp as a triplet)", "note": "Its own record has doubts.", "ωB97M-V": 13.4, "PW6B95-D3(BJ)": 10.5, "PBE0-D3(BJ)": 14.1, "r²SCAN-D4": 45.5}, {"member": "Pt(CH2CHCH2)2 + CH3OH → Pt(CH2CHCH2)(CH3O) + CH3CHCH2", "ωB97M-V": 74.0, "PW6B95-D3(BJ)": 65.5, "PBE0-D3(BJ)": 72.4, "r²SCAN-D4": 55.6}, {"member": "Rh(CH2CHCH2)(CO)2 + CH3OH → Rh(CH3O)(CO)2 + CH3CHCH2", "ωB97M-V": 86.0, "PW6B95-D3(BJ)": 83.6, "PBE0-D3(BJ)": 87.6, "r²SCAN-D4": 76.6}, {"member": "Rh(CH2CHCH2)3 + CH3OH → Rh(CH2CHCH2)2(CH3O) + CH3CHCH2", "ωB97M-V": 63.7, "PW6B95-D3(BJ)": 59.1, "PBE0-D3(BJ)": 66.6, "r²SCAN-D4": 53.6}, {"member": "Ru(CH2CHCH2)2(cod) + CH3OH → Ru(CH2CHCH2)(CH3O)(cod) + CH3CHCH2 (cod is 1,5-cyclooctadiene, C8H12)", "ωB97M-V": 57.1, "PW6B95-D3(BJ)": 57.3, "PBE0-D3(BJ)": 58.0, "r²SCAN-D4": 44.8}], "agreement": {"margin": 4.0, "all methods": {"on_each_member's_sign": {"agree": 10, "disagree": 0}, "on_each_pair's_order": {"agree": 30, "disagree": 9, "too_close_to_tell": 6}}, "PW6B95-D3(BJ) against ωB97M-V": {"on_each_member's_sign": {"agree": 10, "disagree": 0}, "on_each_pair's_order": {"agree": 41, "disagree": 0, "too_close_to_tell": 4}, "mean_difference": -1.77, "mean_absolute_difference_as_percent_of_the_mean_size": 8.3, "mean_absolute_difference_in_changes_between_members_as_percent_of_their_mean_size": 16.1}, "PBE0-D3(BJ) against ωB97M-V": {"on_each_member's_sign": {"agree": 10, "disagree": 0}, "on_each_pair's_order": {"agree": 41, "disagree": 0, "too_close_to_tell": 4}, "mean_difference": 4.14, "mean_absolute_difference_as_percent_of_the_mean_size": 9.2, "mean_absolute_difference_in_changes_between_members_as_percent_of_their_mean_size": 14.3}, "r²SCAN-D4 against ωB97M-V": {"on_each_member's_sign": {"agree": 10, "disagree": 0}, "on_each_pair's_order": {"agree": 32, "disagree": 9, "too_close_to_tell": 4}, "mean_difference": -0.49, "mean_absolute_difference_as_percent_of_the_mean_size": 34.4, "mean_absolute_difference_in_changes_between_members_as_percent_of_their_mean_size": 61.9}}}, {"quantity": "the enthalpy of the fastest path's highest saddle over the free reactants at 298 K, in kJ/mol", "methods_and_checks": ["Single points in def2-TZVPD in PySCF, on ωB97X-D3(BJ) structures (or in a few cases ωB97X-V's) that the learned potential OrbMol-v2 proposed, with harmonic thermal terms. Each is one reaction of free molecules in the gas, which was listed by rule, and the pair may react faster in another way. Against measurements on small molecules, ωB97M-V missed three of our five marks. Its reaction enthalpies are off by 7 kJ/mol on average (8%) in 27 cases with no transition metal, which passed, and by 20 (24%) in 14 with one, which missed. Its 16 rates of abstraction are off threefold on average, which passed. Its 12 other rates are off twentyfold, and their changes between like cases by 106%, which missed. The worst are its only two of transition metals: Ti(NMe2)4 with NH3 is ten million times too slow, for no known reason, and Fe(CO)4 with H2, which changes spin, 20,000 times too fast. Its 20 activation energies are off by 7 kJ/mol (42%), which missed. In that order CCSD(T), which lacks that Ti case, is off by 6%, 16%, elevenfold, eightfold and 21%. Four more cases have no calculated rate. Nearly all the rates are of silanes and germanes, and none is of Mo, W, Ru, Rh or Ir, nor of an exchange between centres, a silylation, an addition to an oxo or a transfer of O."], "members": [{"member": "Co(CH2CHCH2)(CO)3 + CH3OH → Co(CH3O)(CO)3 + CH3CHCH2 (Co(CH3O)(CO)3 as a triplet)", "note": "Its own record has doubts.", "ωB97M-V": 98.1, "PW6B95-D3(BJ)": 100.0, "PBE0-D3(BJ)": 99.7, "r²SCAN-D4": 140.1}, {"member": "Ir(CH2CHCH2)(CO)3 + CH3OH → Ir(CH3O)(CO)3 + CH3CHCH2", "ωB97M-V": 83.3, "PW6B95-D3(BJ)": 79.4, "PBE0-D3(BJ)": 66.9, "r²SCAN-D4": 46.2}, {"member": "Mo(CH2CHCH2)4 + CH3OH → Mo(CH2CHCH2)3(CH3O) + CH3CHCH2", "ωB97M-V": 70.4, "PW6B95-D3(BJ)": 68.6, "PBE0-D3(BJ)": 61.2, "r²SCAN-D4": 39.7}, {"member": "Mo(CH2CHCH2)Cp(CO)2 + CH3OH → Mo(CH3O)Cp(CO)2 + CH3CHCH2 (Cp is cyclopentadienyl, C5H5)", "note": "Its own record has doubts.", "ωB97M-V": 92.1, "PW6B95-D3(BJ)": 93.1, "PBE0-D3(BJ)": 84.9, "r²SCAN-D4": 62.4}, {"member": "Ni(CH2CHCH2)2 + CH3OH → Ni(CH2CHCH2)(CH3O) + CH3CHCH2", "note": "Its own record has doubts.", "ωB97M-V": 49.5, "PW6B95-D3(BJ)": 52.0, "PBE0-D3(BJ)": 40.8, "r²SCAN-D4": 31.0}, {"member": "Ni(CH2CHCH2)Cp + CH3OH → Ni(CH3O)Cp + CH3CHCH2 (Cp is cyclopentadienyl, C5H5) (Ni(CH3O)Cp as a triplet)", "note": "Its own record has doubts.", "ωB97M-V": 59.8, "PW6B95-D3(BJ)": 61.6, "PBE0-D3(BJ)": 47.4, "r²SCAN-D4": 73.2}, {"member": "Pt(CH2CHCH2)2 + CH3OH → Pt(CH2CHCH2)(CH3O) + CH3CHCH2", "ωB97M-V": 62.3, "PW6B95-D3(BJ)": 65.4, "PBE0-D3(BJ)": 52.3, "r²SCAN-D4": 37.7}, {"member": "Rh(CH2CHCH2)(CO)2 + CH3OH → Rh(CH3O)(CO)2 + CH3CHCH2", "ωB97M-V": 61.3, "PW6B95-D3(BJ)": 61.7, "PBE0-D3(BJ)": 46.5, "r²SCAN-D4": 27.6}, {"member": "Rh(CH2CHCH2)3 + CH3OH → Rh(CH2CHCH2)2(CH3O) + CH3CHCH2", "ωB97M-V": 51.7, "PW6B95-D3(BJ)": 52.1, "PBE0-D3(BJ)": 43.6, "r²SCAN-D4": 26.1}, {"member": "Ru(CH2CHCH2)2(cod) + CH3OH → Ru(CH2CHCH2)(CH3O)(cod) + CH3CHCH2 (cod is 1,5-cyclooctadiene, C8H12)", "ωB97M-V": 85.7, "PW6B95-D3(BJ)": 84.4, "PBE0-D3(BJ)": 79.3, "r²SCAN-D4": 61.5}], "agreement": {"margin": 4.0, "all methods": {"on_each_member's_sign": {"agree": 10, "disagree": 0}, "on_each_pair's_order": {"agree": 31, "disagree": 5, "too_close_to_tell": 9}}, "PW6B95-D3(BJ) against ωB97M-V": {"on_each_member's_sign": {"agree": 10, "disagree": 0}, "on_each_pair's_order": {"agree": 39, "disagree": 0, "too_close_to_tell": 6}, "mean_difference": 0.41, "mean_absolute_difference_as_percent_of_the_mean_size": 2.5, "mean_absolute_difference_in_changes_between_members_as_percent_of_their_mean_size": 12.3}, "PBE0-D3(BJ) against ωB97M-V": {"on_each_member's_sign": {"agree": 10, "disagree": 0}, "on_each_pair's_order": {"agree": 38, "disagree": 0, "too_close_to_tell": 7}, "mean_difference": -9.16, "mean_absolute_difference_as_percent_of_the_mean_size": 13.3, "mean_absolute_difference_in_changes_between_members_as_percent_of_their_mean_size": 27.4}, "r²SCAN-D4 against ωB97M-V": {"on_each_member's_sign": {"agree": 10, "disagree": 0}, "on_each_pair's_order": {"agree": 32, "disagree": 4, "too_close_to_tell": 9}, "mean_difference": -16.9, "mean_absolute_difference_as_percent_of_the_mean_size": 39.1, "mean_absolute_difference_in_changes_between_members_as_percent_of_their_mean_size": 121.2}}}]}